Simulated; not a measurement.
{"title": "Ordered monolayers of R–NH₂ (R = octadecyl) on bare RuAl(110)", "method": "Plane-wave PAW DFT in VASP 6.6.1, at 0 K with no vibrations. rev-vdW-DF2 relaxed the structures, and r²SCAN+rVV10, optB88-vdW and BEEF-vdW are single points on those. The three vdW-DFs use VASP's recommended PAW datasets at 500 eV, and r²SCAN+rVV10 harder ones at 600 eV. The single points have real-space projectors, a dipole correction and on a metal a finer mesh of k-points than the relaxations. Smearing is Gaussian, of 0.15 eV on a metal and otherwise 0.03, and energies are extrapolated to none. At each density, rigid molecules with extended chains were packed from random starts, the learned potential PET-MAD-S with D3 relaxed and varied the best of those, and DFT relaxed the lowest few. The free molecule is the lowest of up to four conformers, with its chain extended.", "known_errors": "This kind of calculation missed our marks against measured monolayers, each of which was compared at its measured density, or else at the one with the lowest energy per molecule. For 33 layers the change of work function was off by 0.5 to 0.6 eV (69 to 87%, by the functional), mostly too negative, which is about as poor as guessing one value. Only 8 of those were measured from a clean face, and there rev-vdW-DF2 was off by 0.4 eV (56%). The tilts of 22 were off by 23° (109%), mostly too large. The thicknesses of 13 were off by 18%, and the densities of 18 by 19%, both mostly too small. The energies are unchecked. A second, harder search of 55 random layers found a packing over 0.1 eV lower for 3 of them, by up to 0.3 eV (16%). It moved their changes of work function, which depend strongly on the packing, by about 0.14 eV (12%) on average, and by up to 1.6 eV. Finer k-points moved 16 layers' energies by at most 0.02 eV (0.3% on average). The layer is a perfect crystal with at most three molecules in its cell, on a flat face. So small a cell can space the heads unevenly, which overstates a layer's crowding. A real layer has disordered chains, domains and pinholes, and may rebuild the face, as thiolates do on Cu, Ag and Au by binding adatoms. The search started from the stated form of the head, with acidic protons free to move, so another form may be lower. No barrier to forming the layer, or to its falling apart, was calculated. The energies leave out the entropy that a gas loses on binding, and any solvent, so they don't by themselves say which density forms. ", "face": {"name": "bare RuAl(110)", "made": "The slab was cut from the bulk crystal, with 4 atomic layers. The lowest 2 are held at the bulk's places. It keeps the lattice constants of r²SCAN+rVV10, and was relaxed again in each layer's own cell.", "caveat": "In r²SCAN+rVV10 this slab is slightly lower with weak magnetic moments, which may be an artefact of the functional."}, "molecule": {"formula": "C₁₈H₃₉N", "smiles": "NCCCCCCCCCCCCCCCCCC", "R": "octadecyl"}, "equation": "R–NH₂ → RNH₂*", "notation": "* marks what is on the face, and a negative energy is downhill from the clean face and the gas. A tilt is from the face's normal, and the thickness runs from the clean face's highest atom to each molecule's highest, both other than H, and is averaged over the cell's molecules. The change of work function is that of the vacuum level over the face, against that under the slab.", "layers": [{"molecules_per_nm²": 5.32, "area_per_molecule_Å²": 18.8, "molecules_in_the_cell": 2, "k_points": "6×8", "energy_of_the_equation_per_molecule_eV": {"rev-vdW-DF2": -2.36, "r²SCAN+rVV10": -2.49, "optB88-vdW": -2.98, "BEEF-vdW": -1.6}, "energy_per_area_in_rev-vdW-DF2_eV_per_nm²": -12.6, "change_of_work_function_eV": {"rev-vdW-DF2": -3.2, "r²SCAN+rVV10": -3.29, "optB88-vdW": -3.19, "BEEF-vdW": -3.05}, "work_function_of_the_clean_slab_eV": {"rev-vdW-DF2": 4.96, "r²SCAN+rVV10": 4.81, "optB88-vdW": 4.91, "BEEF-vdW": 4.91}, "tilt_of_each_tail_degrees": [26, 26], "thickness_Å": 23.0, "gauche_bonds_within_the_cell's_tails": 0, "each_molecule's_bonds_to_the_face_Å": ["N–Ru 2.26", "N–Ru 2.28"], "packings_relaxed_with_the_potential": 80, "DFT's_other_packings_above_it_eV_per_molecule": [0.04, 0.09]}, {"molecules_per_nm²": 3.99, "area_per_molecule_Å²": 25.1, "molecules_in_the_cell": 1, "k_points": "9×9", "energy_of_the_equation_per_molecule_eV": {"rev-vdW-DF2": -2.5, "r²SCAN+rVV10": -2.63, "optB88-vdW": -3.11, "BEEF-vdW": -1.7}, "energy_per_area_in_rev-vdW-DF2_eV_per_nm²": -10.0, "change_of_work_function_eV": {"rev-vdW-DF2": -2.6, "r²SCAN+rVV10": -2.67, "optB88-vdW": -2.59, "BEEF-vdW": -2.57}, "work_function_of_the_clean_slab_eV": {"rev-vdW-DF2": 4.97, "r²SCAN+rVV10": 4.81, "optB88-vdW": 4.92, "BEEF-vdW": 4.91}, "tilt_of_each_tail_degrees": [48], "thickness_Å": 17.5, "gauche_bonds_within_the_cell's_tails": 0, "each_molecule's_bonds_to_the_face_Å": ["N–Ru 2.24"], "packings_relaxed_with_the_potential": 80, "DFT's_other_packings_above_it_eV_per_molecule": [0.0, 0.05]}, {"molecules_per_nm²": 3.19, "area_per_molecule_Å²": 31.3, "molecules_in_the_cell": 2, "k_points": "4×8", "energy_of_the_equation_per_molecule_eV": {"rev-vdW-DF2": -2.62, "r²SCAN+rVV10": -2.76, "optB88-vdW": -3.2, "BEEF-vdW": -1.84}, "energy_per_area_in_rev-vdW-DF2_eV_per_nm²": -8.3, "change_of_work_function_eV": {"rev-vdW-DF2": -2.32, "r²SCAN+rVV10": -2.38, "optB88-vdW": -2.31, "BEEF-vdW": -2.27}, "work_function_of_the_clean_slab_eV": {"rev-vdW-DF2": 4.96, "r²SCAN+rVV10": 4.82, "optB88-vdW": 4.92, "BEEF-vdW": 4.91}, "tilt_of_each_tail_degrees": [57, 57], "thickness_Å": 14.6, "gauche_bonds_within_the_cell's_tails": 0, "each_molecule's_bonds_to_the_face_Å": ["N–Ru 2.26", "N–Ru 2.23"], "packings_relaxed_with_the_potential": 80, "DFT's_other_packings_above_it_eV_per_molecule": [0.05, 0.07]}], "between_the_densities": {"molecules_per_nm²_with_the_lowest_energy_per_molecule": {"rev-vdW-DF2": 3.19, "r²SCAN+rVV10": 3.19, "optB88-vdW": 3.19, "BEEF-vdW": 3.19}, "one_density_is_within_0.05_eV_of_the_lowest_in_every_method": true, "energy_of_each_added_molecule_eV": {"from 3.19 to 3.99 per nm²": {"rev-vdW-DF2": -2.0, "r²SCAN+rVV10": -2.1, "optB88-vdW": -2.7, "BEEF-vdW": -1.1}, "from 3.99 to 5.32 per nm²": {"rev-vdW-DF2": -2.0, "r²SCAN+rVV10": -2.1, "optB88-vdW": -2.6, "BEEF-vdW": -1.3}}, "note": "An added molecule's energy is a small difference between two layers, which magnifies their errors several times."}, "structure_of_one_layer": {"molecules_per_nm²": 5.32, "cell_Å": [[-5.954, 4.21, 0.0], [-2.977, -4.21, 0.0], [0.0, 0.0, 48.0]], "atoms_Å": ["Ru -2.98 2.10 1.00 held", "Al -1.49 0.00 1.00 held", "Ru -2.98 0.00 3.10 held", "Al -4.47 -2.10 3.10 held", "Ru -2.97 2.11 5.20", "Al -4.49 0.00 5.22", "Ru -5.90 0.00 7.45", "Al -4.45 2.15 7.26", "Ru -2.98 -2.10 1.00 held", "Al -7.44 0.00 1.00 held", "Ru 0.00 0.00 3.10 held", "Al -1.49 -2.10 3.10 held", "Ru -2.98 -2.11 5.20", "Al -1.47 -0.00 5.20", "Ru -2.94 0.02 7.27", "Al -4.44 -2.08 7.29", "Ru -5.95 2.10 1.00 held", "Al -4.47 0.00 1.00 held", "Ru -5.95 0.00 3.10 held", "Al -4.47 2.10 3.10 held", "Ru -5.96 2.10 5.20", "Al -7.45 -0.00 5.28", "Ru -3.05 -4.22 7.47", "Al -1.50 -2.15 7.27", "N -0.03 -0.09 9.73", "C -1.11 -0.65 10.56", "C -0.70 -0.93 12.01", "C -1.83 -1.50 12.87", "C -1.37 -1.89 14.28", "C -2.49 -2.42 15.17", "C -2.02 -2.84 16.56", "C -3.15 -3.35 17.46", "C -2.68 -3.78 18.85", "C -3.81 -4.30 19.74", "C -3.34 -4.73 21.14", "C -4.47 -5.25 22.03", "C -4.00 -5.68 23.42", "C -5.13 -6.20 24.31", "C -4.66 -6.62 25.70", "C -5.80 -7.14 26.58", "C -5.35 -7.55 27.99", "C -6.51 -8.06 28.85", "C -6.09 -8.43 30.27", "H 0.14 0.90 9.97", "H 0.85 -0.59 9.87", "H -1.45 -1.58 10.06", "H -1.97 0.03 10.50", "H 0.15 -1.64 12.01", "H -0.32 -0.00 12.47", "H -2.26 -2.38 12.36", "H -2.64 -0.75 12.94", "H -0.90 -1.02 14.77", "H -0.57 -2.66 14.20", "H -2.97 -3.29 14.67", "H -3.28 -1.65 15.26", "H -1.53 -1.97 17.06", "H -1.24 -3.61 16.47", "H -3.64 -4.21 16.96", "H -3.93 -2.57 17.56", "H -1.90 -4.56 18.76", "H -2.19 -2.92 19.35", "H -4.58 -3.51 19.84", "H -4.30 -5.15 19.24", "H -2.56 -5.51 21.04", "H -2.85 -3.87 21.64", "H -5.25 -4.47 22.13", "H -4.96 -6.10 21.52", "H -3.51 -4.82 23.92", "H -3.22 -6.46 23.32", "H -5.62 -7.05 23.81", "H -5.90 -5.42 24.41", "H -4.17 -5.77 26.20", "H -3.88 -7.41 25.61", "H -6.58 -6.36 26.66", "H -6.28 -8.00 26.09", "H -4.88 -6.68 28.50", "H -4.57 -8.32 27.92", "H -7.30 -7.30 28.88", "H -6.95 -8.95 28.35", "H -5.69 -7.55 30.81", "H -5.30 -9.20 30.27", "H -6.93 -8.82 30.86", "N -5.56 0.14 9.69", "C -5.57 -1.02 10.59", "C -5.75 -0.67 12.06", "C -5.84 -1.90 12.96", "C -6.32 -1.58 14.37", "C -6.44 -2.82 15.26", "C -6.99 -2.51 16.65", "C -7.11 -3.75 17.54", "C -7.67 -3.45 18.93", "C -7.77 -4.68 19.82", "C -8.34 -4.39 21.21", "C -8.45 -5.63 22.09", "C -9.01 -5.33 23.48", "C -9.11 -6.57 24.37", "C -9.66 -6.27 25.77", "C -9.76 -7.52 26.65", "C -10.28 -7.24 28.06", "C -10.37 -8.50 28.93", "C -10.85 -8.22 30.35", "H -6.17 0.89 10.05", "H -4.60 0.53 9.61", "H -4.63 -1.58 10.41", "H -6.37 -1.72 10.26", "H -4.92 -0.02 12.40", "H -6.68 -0.07 12.17", "H -4.86 -2.42 12.99", "H -6.55 -2.62 12.49", "H -7.30 -1.07 14.32", "H -5.62 -0.86 14.84", "H -5.45 -3.31 15.35", "H -7.10 -3.56 14.76", "H -7.98 -2.03 16.56", "H -6.33 -1.77 17.15", "H -6.11 -4.23 17.64", "H -7.75 -4.49 17.04", "H -7.03 -2.69 19.43", "H -8.66 -2.97 18.83", "H -8.41 -5.44 19.32", "H -6.78 -5.15 19.92", "H -7.70 -3.63 21.71", "H -9.34 -3.92 21.11", "H -9.09 -6.38 21.59", "H -7.45 -6.09 22.19", "H -10.00 -4.86 23.39", "H -8.36 -4.58 23.98", "H -8.11 -7.04 24.46", "H -9.76 -7.32 23.88", "H -10.66 -5.80 25.68", "H -9.01 -5.53 26.26", "H -10.42 -8.26 26.16", "H -8.76 -8.00 26.72", "H -11.28 -6.76 28.00", "H -9.62 -6.50 28.56", "H -11.05 -9.22 28.44", "H -9.37 -8.98 28.96", "H -11.84 -7.74 30.35", "H -10.15 -7.54 30.87", "H -10.92 -9.14 30.94"]}, "run_times": ["rev-vdW-DF2 relaxation of a molecule in VASP, with the learned potential PET-MAD-S choosing the steps, 2 runs (58 atoms): 467 to 495 s each on 32 vCPUs (AMD EPYC).", "single points of a molecule in VASP, in rev-vdW-DF2, optB88-vdW, BEEF-vdW (58 atoms): 461 s on 32 vCPUs (AMD EPYC).", "single points of a molecule in VASP, in r²SCAN+rVV10 (58 atoms): 605 s on 32 vCPUs (AMD EPYC).", "search over packings with the learned potential PET-MAD-S and D3, 2 runs (140 to 156 atoms): 673 to 945 s each on 32 vCPUs (AMD EPYC).", "rev-vdW-DF2 relaxation in VASP, with the learned potential PET-MAD-S choosing the steps, 9 runs (74 to 156 atoms): 1,682 to 6,323 s each on 32 vCPUs (AMD EPYC, Intel Xeon).", "rev-vdW-DF2 relaxation in VASP, with the learned potential PET-MAD-S choosing the steps, 9 runs (16 to 40 atoms): 696 to 1,835 s each on 16 vCPUs (AMD EPYC, Intel Xeon).", "single points in VASP, in rev-vdW-DF2, optB88-vdW, BEEF-vdW, 6 runs (74 to 156 atoms): 1,920 to 10,161 s each on 32 vCPUs (AMD EPYC, Intel Xeon).", "single points in VASP, in rev-vdW-DF2, optB88-vdW, BEEF-vdW, 6 runs (16 to 40 atoms): 1,854 to 3,930 s each on 16 vCPUs (AMD EPYC).", "single points in VASP, in r²SCAN+rVV10, 6 runs (16 to 156 atoms): 1,686 to 11,232 s each on 32 vCPUs (AMD EPYC).", "single points in VASP, in rev-vdW-DF2, with spin, 3 runs (74 to 156 atoms): 898 to 2,217 s each on 32 vCPUs (AMD EPYC).", "search over packings with the learned potential PET-MAD-S and D3 (74 atoms): 471 s on 16 vCPUs (AMD EPYC)."]}